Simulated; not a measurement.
{"material": "P-3m1 ZrS₂(0001) on P6₃/mmc MoS₂(0001)", "family": "junctions of semiconductors and insulators", "design": {"substrate": "MoS2", "film": "ZrS2", "fit": 1}, "method": "One abrupt interface between two stoichiometric slabs in vacuum, at 0 K, with the film strained to the substrate. Each crystal was relaxed beforehand in r²SCAN+rVV10 in VASP. The learned potential PET-MAD ranked its faces and endings, and with D3 chose the arrangement, and but for a ferromagnet set the film's thinning and inner displacements and each slab's far face, which DFT holds as they are. r²SCAN+rVV10 in our DFT code (PAW, 480 eV, dipole correction) relaxed up to 6 Å on each side of the interface, and the same atoms of each slab alone, for up to three pairs of endings. The values are those of the pair with the highest work of separation less what its two cuts cost in the potential. Band edges are those of the unstrained bulk crystals in HSE06, plus any spin–orbit shift from r²SCAN in VASP, lined up by the atoms' potentials in each slab's middle, and followed to the interface along any field there.", "check_against_measurements": {"summary": "The valence offsets were compared with published measurements on 103 pairs, whatever face was measured, and the conduction offsets on 40, many of them derived from measured gaps. They were 0.91 and 0.93 eV off (root mean square). Half of the valence offsets were within 0.38 eV, but 19 missed by over 1 eV, and the worst by 3.9 eV. Sorted afterwards, those with a face that is said to be made neutral by a partly filled plane, or with a warning of a field, did no better than predicting no change, and those with a gap of over 6 eV were about 1.2 eV off. The work and the dipole are unchecked. About a fifth of the library was added after this comparison: most of its magnets, ordered alloys and semimetals, every crystal of over 24 atoms, and those with Pr, Nd or a noble gas.", "properties": {"valence offset": {"bar": "missed, with a mean error in a change of 0.92 eV, against a bar of 0.35 and 1.76 for predicting no change", "least_change_taken_as_resolved": "0.95 eV"}, "conduction offset": {"bar": "missed, with a mean error in a change of 0.70 eV, against a bar of 0.35 and 1.42 for predicting no change", "least_change_taken_as_resolved": "0.95 eV"}}}, "warnings": ["Nothing tests whether the two crystals would react, or whether this interface could be grown. Other faces, endings or oxygen contents can give very different values."], "substrate": {"formula": "MoS2", "space_group": "P6_3/mmc", "lattice_lengths_A": [3.175, 3.175, 12.402], "face": "(0001)", "cells_in_the_ending": 1, "outer_planes_before_relaxing": "S, Mo at 1.6 Å", "hse06_gap_eV": 1.45, "spin_orbit_coupling_included": true, "bare_ionisation_energy_eV": 5.73, "bare_electron_affinity_eV": 4.29}, "film": {"formula": "ZrS2", "space_group": "P-3m1", "lattice_lengths_A": [3.678, 3.678, 5.856], "face": "(0001)", "cells_in_the_ending": 1, "outer_planes_before_relaxing": "S, Zr at 1.4 Å, S at 2.9 Å", "hse06_gap_eV": 1.67, "spin_orbit_coupling_included": true, "bare_ionisation_energy_eV": 6.85, "bare_electron_affinity_eV": 5.18}, "fit": "3 cells of ZrS₂(0001) on 4 of MoS₂(0001), with [01-10] along [11-20], in 34.9 Å² and 84 atoms; the film is strained by −0.3% and −0.3% in the plane and +0.4% along its normal", "values": {"valence_offset_eV": -1.04, "conduction_offset_eV": -0.81, "work_of_separation_J_per_m2": 0.29, "shortest_distance_across_A": 3.41, "interface_dipole_eV": 0.08, "alignment": "staggered (type II), with the lower conduction edge in ZrS₂ and the higher valence edge in MoS₂"}, "standard_errors": {}, "definitions": {"valence_offset_eV": "The film's valence edge less the substrate's.", "conduction_offset_eV": "The film's conduction edge less the substrate's.", "work_of_separation_J_per_m2": "The energy to part the interface into two relaxed slabs, with the film still strained.", "shortest_distance_across_A": "The shortest distance between an atom of the substrate and one of the film.", "interface_dipole_eV": "How far joining raises the film's levels against the substrate's, from where a common vacuum level puts them."}, "search": ["the learned potential PET-MAD, with D3's dispersion, relaxed 32 placings, and has a work of separation of 0.36 J/m² for this one", "MoS₂ ends, before relaxing and in one cell of its face, in S, Mo at 1.6 Å", "ZrS₂ ends, before relaxing and in one cell of its face, in S, Zr at 1.4 Å, S at 2.9 Å"], "other_endings": [], "bonding": "shortest distance across 3.41 Å (S–S, the film's atom first); contacts within 1.17 times their covalent radii and 0.7 Å of both atoms' shortest: none", "structure": {"cell_A": [[6.35, 0.0, 0.0], [-3.175, 5.499, 0.0], [0.0, 0.0, 60.48]], "symbols": "S Mo S S Mo S S Mo S S Mo S S Mo S S Mo S S Mo S S Mo S S Mo S S Mo S S Mo S S Mo S S Mo S S Mo S S Mo S S Mo S S Zr S S Zr S S Zr S S Zr S S Zr S S Zr S S Zr S S Zr S S Zr S S Zr S S Zr S S Zr S", "substrate_atoms": 48, "positions_from_the_learned_potential_A": [[1.59, 0.92, 7.62], [-0.0, 1.83, 9.18], [1.59, 0.92, 10.73], [-0.0, 1.83, 13.78], [1.59, 0.92, 15.34], [-0.0, 1.83, 16.89], [1.59, 0.92, 19.98], [-0.0, 1.83, 21.54], [1.59, 0.92, 23.1], [0.01, 1.83, 26.14], [1.59, 0.91, 27.7], [0.01, 1.83, 29.26], [-0.0, 3.67, 7.62], [-1.59, 4.58, 9.18], [-0.0, 3.67, 10.73], [-1.59, 4.58, 13.78], [-0.0, 3.67, 15.34], [-1.59, 4.58, 16.89], [-0.0, 3.67, 19.98], [-1.59, 4.58, 21.54], [-0.0, 3.67, 23.1], [-1.58, 4.58, 26.14], [0.01, 3.66, 27.7], [-1.58, 4.57, 29.25], [4.76, 0.92, 7.62], [3.17, 1.83, 9.18], [4.76, 0.92, 10.73], [3.17, 1.83, 13.78], [4.76, 0.92, 15.34], [3.17, 1.83, 16.89], [4.76, 0.92, 19.98], [3.17, 1.83, 21.54], [4.76, 0.92, 23.1], [3.18, 1.83, 26.14], [4.77, 0.92, 27.7], [3.17, 1.83, 29.25], [3.17, 3.67, 7.62], [1.59, 4.58, 9.18], [3.17, 3.67, 10.73], [1.59, 4.58, 13.78], [3.17, 3.67, 15.34], [1.59, 4.58, 16.89], [3.17, 3.67, 19.98], [1.59, 4.58, 21.54], [3.17, 3.67, 23.1], [1.6, 4.58, 26.14], [3.18, 3.66, 27.69], [1.6, 4.59, 29.25], [0.08, 1.83, 52.86], [2.19, 1.83, 51.41], [1.14, 0.0, 49.97], [0.08, 1.83, 47.06], [2.2, 1.83, 45.61], [-2.04, 5.5, 44.16], [0.08, 1.83, 41.18], [2.2, 1.83, 39.73], [-2.04, 5.5, 38.28], [0.08, 1.84, 35.35], [2.19, 1.84, 33.91], [1.13, 0.01, 32.47], [3.25, 3.67, 52.86], [-0.98, 3.66, 51.41], [4.31, 1.83, 49.97], [3.25, 3.67, 47.06], [-0.98, 3.66, 45.61], [4.31, 1.83, 44.16], [3.25, 3.67, 41.18], [-0.98, 3.66, 39.73], [4.31, 1.83, 38.28], [3.25, 3.67, 35.35], [-0.98, 3.67, 33.92], [4.31, 1.84, 32.46], [3.25, 0.0, 52.86], [2.19, 5.49, 51.41], [1.14, 3.67, 49.97], [0.08, 5.5, 47.06], [2.2, 5.5, 45.61], [1.14, 3.66, 44.16], [0.08, 5.5, 41.18], [2.2, 5.5, 39.73], [1.14, 3.66, 38.28], [3.25, 0.01, 35.35], [5.37, 0.0, 33.91], [1.13, 3.66, 32.47]], "relaxed_positions_A": [[1.59, 0.92, 7.62], [-0.0, 1.83, 9.18], [1.59, 0.92, 10.73], [0.0, 1.83, 13.78], [1.59, 0.92, 15.34], [0.0, 1.83, 16.89], [1.59, 0.92, 19.98], [0.0, 1.83, 21.54], [1.59, 0.92, 23.1], [0.0, 1.83, 26.15], [1.59, 0.91, 27.7], [0.0, 1.83, 29.26], [-0.0, 3.67, 7.62], [-1.59, 4.58, 9.18], [-0.0, 3.67, 10.73], [-1.59, 4.58, 13.78], [0.0, 3.67, 15.34], [-1.59, 4.58, 16.89], [0.0, 3.67, 19.98], [-1.59, 4.58, 21.54], [0.0, 3.67, 23.1], [-1.58, 4.58, 26.15], [0.01, 3.66, 27.7], [-1.58, 4.57, 29.25], [4.76, 0.92, 7.62], [3.17, 1.83, 9.18], [4.76, 0.92, 10.73], [3.17, 1.83, 13.78], [4.76, 0.92, 15.34], [3.17, 1.83, 16.89], [4.76, 0.92, 19.98], [3.17, 1.83, 21.54], [4.76, 0.92, 23.1], [3.17, 1.83, 26.15], [4.76, 0.92, 27.7], [3.17, 1.83, 29.25], [3.17, 3.67, 7.62], [1.59, 4.58, 9.18], [3.17, 3.67, 10.73], [1.59, 4.58, 13.78], [3.17, 3.67, 15.34], [1.59, 4.58, 16.89], [3.17, 3.67, 19.98], [1.59, 4.58, 21.54], [3.17, 3.67, 23.1], [1.59, 4.58, 26.15], [3.18, 3.66, 27.7], [1.59, 4.59, 29.25], [0.07, 1.84, 52.92], [2.19, 1.83, 51.47], [1.13, 0.01, 50.03], [0.08, 1.84, 47.12], [2.19, 1.84, 45.67], [-2.04, 5.5, 44.22], [0.08, 1.84, 41.24], [2.19, 1.84, 39.79], [-2.04, 5.5, 38.34], [0.07, 1.84, 35.39], [2.19, 1.83, 33.94], [1.13, 0.01, 32.49], [3.25, 3.67, 52.92], [-0.98, 3.66, 51.47], [4.31, 1.84, 50.03], [3.25, 3.67, 47.12], [-0.98, 3.67, 45.67], [4.31, 1.83, 44.22], [3.25, 3.67, 41.24], [-0.98, 3.67, 39.79], [4.31, 1.83, 38.34], [3.25, 3.67, 35.38], [-0.98, 3.67, 33.94], [4.31, 1.84, 32.49], [3.25, 0.0, 52.92], [2.19, 5.5, 51.47], [1.13, 3.67, 50.03], [0.08, 5.5, 47.12], [2.19, 5.5, 45.67], [1.13, 3.67, 44.22], [0.08, 5.5, 41.24], [2.19, 5.5, 39.79], [1.13, 3.67, 38.34], [3.25, 0.0, 35.38], [5.37, 0.0, 33.94], [1.13, 3.66, 32.49]], "largest_force_eV_per_A": 0.016}, "run_times": ["structure search with the learned potential PET-MAD and D3 (84 atoms): 100 s on 16 vCPUs (AMD EPYC).", "r²SCAN+rVV10 potentials and edges of a bulk crystal in our DFT code, 2 runs (3 to 6 atoms): 5 to 11 s each on 16 vCPUs (Intel Xeon).", "HSE06 band edges of a bulk crystal in our DFT code, 2 runs (3 to 6 atoms): 6 to 8 s each on 16 vCPUs (AMD EPYC).", "r²SCAN+rVV10 relaxation of a slab in our DFT code, 3 runs (36 to 84 atoms): 15 to 160 s each on 16 vCPUs (AMD EPYC).", "r²SCAN+rVV10 single point of a slab in our DFT code, 3 runs (36 to 84 atoms): 11 to 73 s each on 16 vCPUs (AMD EPYC)."]}